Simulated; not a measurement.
{"material": "Cmcm CaTi₂O₄(001) on P6₃mc AlN(10-10)", "family": "metals on semiconductors and insulators", "design": {"substrate": "AlN", "film": "CaTi2O4", "fit": 1}, "method": "One abrupt interface between two stoichiometric slabs in vacuum, at 0 K, with the film strained to the substrate. Indices are on the axes of each space group's standard setting. Each crystal was relaxed beforehand in r²SCAN+rVV10 in VASP. The learned potential PET-MAD ranked its faces and endings, and with D3 chose the arrangement, and but for magnetic metals and some other magnets set the film's thinning and inner displacements and each slab's far face, which DFT holds as they are. r²SCAN+rVV10 in our DFT code (PAW, 480 eV, dipole correction) relaxed up to 6 Å on each side of the interface, and the same atoms of each slab alone, for up to three pairs of endings. The values are those of the pair with the highest work of separation less the cost of its two cuts, which is the potential's less what the bare slabs gain in DFT. Band edges are those of the unstrained bulk crystals in HSE06, plus any spin–orbit shift from r²SCAN in VASP, lined up by the atoms' potentials in each slab's middle, and followed to the interface along any field there.", "check_against_measurements": {"summary": "The barriers were compared with published measurements on 249 pairs, whatever face was measured and with a pair's two barriers related by its measured gap, and were 0.45 eV off for electrons and 0.53 for holes (root mean square), with the largest misses on wide gaps. Their differences between two substrates under one metal beat predicting none, though for electrons only narrowly without the gaps of over 5 eV, but those between two metals on one substrate didn't: they were 0.44 eV off against 0.38, though 70% of those measured at 0.2 eV or more had the right sign. The works were compared with those of 62 pairs, mostly from liquid drops on ceramics or glass and then raised by 28% (the median by which the solid metals' calculated surface energies exceed their liquids' measured surface tensions), and were 0.76 J/m² too high on average, most of all on nitrides, SiC and diamond, and their differences were worse than predicting none (1.04 against 0.54 J/m²). The dipole is unchecked. Where two metals' barriers were calculated to differ by 0.65 eV or more, the measured difference was typically a third of that, so a ranking of metals is the calculation's, and may not hold in real contacts. The 25 electron barriers that were calculated at 0.6 eV or less, with 1.5 eV or more for holes, were 0.5 eV too low on average. About a fifth of the library was added after this comparison: most of its magnets, ordered alloys and semimetals, every crystal of over 24 atoms, and those with Pr, Nd or a noble gas. Eleven electron barriers with those metals, seven of them Cr's, were then 0.77 eV off, or 0.43 without Cr on BN, which was 2.2 eV too low. Three more were stopped unfinished.", "properties": {"electron barrier": {"bar": "missed, with an error in a change of substrate of 0.63 eV, against a bar of 0.40 and 1.31 for predicting no change", "least_change_taken_as_resolved": "0.65 eV"}, "hole barrier": {"bar": "missed, with an error in a change of substrate of 0.80 eV, against a bar of 0.40 and 1.71 for predicting no change", "least_change_taken_as_resolved": "0.8 eV"}}, "failed": {"a barrier's change between two metals on one substrate": "an error of 0.44 eV, against a bar of 0.40 and 0.38 for predicting no change", "work of separation": "an error in a change of 1.04 J/m², against a bar of 0.45 and 0.54 for predicting no change"}}, "known_limit": "Against measurements of liquid metals on crystals with a gap, this method's works of separation did worse than predicting no change. They are those of ideal, clean faces, and can be many times the measured ones, above all on diamond, SiC and nitrides.", "warnings": ["Nothing tests how far the two crystals would react in time, or whether this interface could be grown. Other faces, endings or oxygen contents can give very different values."], "substrate": {"formula": "AlN", "space_group": "P6_3mc", "lattice_lengths_A": [3.102, 3.102, 4.972], "face": "(10-10)", "cells_in_the_ending": 1, "outer_planes_before_relaxing": "AlN, AlN at 0.9 Å, AlN at 2.7 Å", "on_the_relaxed_bare_face": "each element's outermost atom lies at a depth of 0.0 Å for N and 0.2 Å for Al", "hse06_gap_eV": 5.64, "r2scan_rvv10_gap_without_spin_orbit_coupling_eV": 4.88, "spin_orbit_coupling_included": false, "bare_ionisation_energy_eV": 6.85, "bare_electron_affinity_eV": 1.21}, "film": {"formula": "CaTi2O4", "space_group": "Cmcm", "lattice_lengths_A": [3.07, 9.7, 10.027], "face": "(001)", "cells_in_the_ending": 1, "outer_planes_before_relaxing": "O, Ti at 0.4 Å, O at 1.1 Å, Ti at 1.7 Å", "on_the_relaxed_bare_face": "each element's outermost atom lies at a depth of 0.0 Å for O, 0.6 Å for Ti and 3.5 Å for Ca", "note": "The lattice lengths are the unstrained crystal's, and the bare levels the strained film's.", "bare_work_function_eV": 2.88}, "fit": "2 cells of CaTi₂O₄(001) on 2 of AlN(10-10), with [100] along [1-210], in 30.8 Å² and 98 atoms; the film is strained by +2.5% and +1.0% in the plane and −1.0% along its normal", "values": {"electron_barrier_eV": 2.26, "hole_barrier_eV": 3.38, "work_of_separation_J_per_m2": 3.37, "shortest_distance_across_A": 1.82, "interface_dipole_eV": -0.59}, "standard_errors": {"work_of_separation_J_per_m2": 0.06, "electron_barrier_eV": 0.18, "hole_barrier_eV": 0.18, "interface_dipole_eV": 0.38, "shortest_distance_across_A": 0.02}, "definitions": {"electron_barrier_eV": "The substrate's conduction edge less the Fermi level.", "hole_barrier_eV": "The Fermi level less the substrate's valence edge.", "work_of_separation_J_per_m2": "The energy to part the interface into two relaxed slabs, with the film still strained.", "shortest_distance_across_A": "The shortest distance between an atom of the substrate and one of the film.", "interface_dipole_eV": "How far joining raises the film's levels against the substrate's, from where a common vacuum level puts them.", "standard_errors": "Rough allowances for tied endings, a field in a slab, charge in r²SCAN's bands or a semimetal's gap on the k-mesh. They aren't statistical, and leave out the method's own error."}, "search": ["the learned potential PET-MAD, with D3's dispersion, relaxed 32 placings of 2 pairs of endings, and has a work of separation of 3.37 J/m² for this one", "AlN ends, before relaxing and in one cell of its face, in AlN, AlN at 0.9 Å, AlN at 2.7 Å", "CaTi₂O₄ ends, before relaxing and in one cell of its face, in O, Ti at 0.4 Å, O at 1.1 Å, Ti at 1.7 Å"], "other_endings": ["in the same DFT with CaTi₂O₄ ending in CaO, O at 1.4 Å, Ti at 1.9 Å, O at 2.5 Å, which ranks 0.15 J/m² behind: electron barrier 2.62 eV, hole barrier 3.02 eV, dipole −1.35 eV and work of separation 3.25 J/m², with a bare work function of 2.48 eV for CaTi₂O₄ and O–Al nearest across (its joined cell's furthest atom, of O, moved 0.25 Å)", "another pair of endings ties with the first, in this ranking or in the potential's alone, so its values could have come first"], "bonding": "shortest distance across 1.82 Å (O–Al, the film's atom first); contacts within 1.17 times their covalent radii and 0.7 Å of both atoms' shortest: O–Al 6.5 per nm² at 1.82 Å, Ti–N 6.5 per nm² at 2.15 Å", "structure": {"cell_A": [[3.102, 0.0, 0.0], [0.0, 9.944, 0.0], [0.0, 0.0, 44.8]], "symbols": "Al N Al N Al N Al N Al N Al N Al N Al N Al N Al N Al N Al N Al N Al N Al N Al N Al N Al N Al N Al N Al N Al N Al N Al N Al N Al N Al N Al N Ca O O Ti O Ti O Ca O O Ti O Ti O Ca O O Ti O Ti O Ca O O Ti O Ti O Ca O O Ti O Ti O Ca O O Ti O Ti O", "substrate_atoms": 56, "positions_from_the_learned_potential_A": [[3.1, 4.84, 6.7], [3.1, 3.09, 6.51], [1.55, 2.5, 7.27], [1.55, 0.6, 7.33], [1.55, 4.95, 9.18], [1.55, 3.06, 9.15], [3.1, 2.49, 10.03], [3.1, 0.59, 10.03], [3.1, 4.96, 11.83], [3.1, 3.07, 11.83], [1.55, 2.48, 12.72], [1.55, 0.58, 12.72], [1.55, 4.96, 14.51], [1.55, 3.07, 14.51], [0.0, 2.48, 15.41], [0.0, 0.58, 15.41], [3.1, 4.96, 17.2], [3.1, 3.07, 17.2], [1.55, 2.48, 18.09], [1.55, 0.58, 18.09], [1.53, 4.96, 19.87], [1.59, 3.07, 19.88], [0.05, 2.48, 20.75], [0.04, 0.58, 20.8], [3.01, 4.97, 22.57], [0.14, 3.07, 22.55], [1.72, 2.48, 23.42], [1.7, 0.59, 23.56], [3.1, 9.81, 6.7], [3.1, 8.06, 6.51], [1.55, 7.48, 7.27], [1.55, 5.58, 7.33], [1.55, 9.92, 9.18], [1.55, 8.04, 9.15], [3.1, 7.46, 10.03], [3.1, 5.56, 10.03], [3.1, 9.94, 11.83], [3.1, 8.04, 11.83], [1.55, 7.45, 12.72], [1.55, 5.55, 12.72], [1.55, 9.94, 14.51], [1.55, 8.04, 14.51], [0.0, 7.45, 15.41], [0.0, 5.55, 15.41], [3.1, 9.94, 17.2], [3.1, 8.04, 17.2], [1.55, 7.45, 18.09], [1.55, 5.55, 18.09], [1.58, 9.93, 19.87], [1.52, 8.04, 19.88], [3.06, 7.45, 20.75], [3.07, 5.55, 20.8], [0.1, 9.94, 22.57], [2.97, 8.04, 22.55], [1.39, 7.45, 23.42], [1.4, 5.56, 23.56], [2.34, 4.93, 38.25], [2.34, 1.5, 38.29], [0.78, 3.67, 37.07], [2.34, 2.24, 36.61], [2.34, 5.99, 35.92], [0.79, 4.74, 35.3], [2.34, 3.34, 34.9], [0.79, 2.19, 33.49], [0.79, 5.39, 33.49], [2.34, 3.33, 32.07], [0.79, 4.76, 31.64], [2.33, 6.0, 31.01], [2.33, 2.27, 30.38], [0.78, 3.7, 29.94], [2.34, 4.83, 28.51], [2.31, 1.64, 28.56], [0.76, 3.68, 27.11], [2.29, 2.27, 26.71], [2.39, 5.94, 26.21], [0.85, 4.83, 25.44], [2.2, 3.3, 25.01], [0.79, 9.91, 38.25], [0.79, 6.47, 38.29], [2.34, 8.64, 37.07], [0.79, 7.21, 36.61], [0.79, 1.01, 35.92], [2.34, 9.71, 35.3], [0.79, 8.32, 34.9], [2.34, 7.16, 33.49], [2.34, 0.42, 33.49], [0.79, 8.3, 32.07], [2.34, 9.73, 31.64], [0.78, 1.03, 31.01], [0.78, 7.25, 30.38], [2.33, 8.67, 29.94], [0.78, 9.8, 28.51], [0.8, 6.61, 28.56], [2.35, 8.65, 27.11], [0.82, 7.24, 26.71], [0.73, 0.97, 26.22], [2.27, 9.8, 25.44], [0.91, 8.27, 25.0]], "relaxed_positions_A": [[3.1, 4.84, 6.7], [3.1, 3.09, 6.51], [1.55, 2.5, 7.27], [1.55, 0.6, 7.33], [1.55, 4.95, 9.18], [1.55, 3.06, 9.15], [3.1, 2.49, 10.03], [3.1, 0.59, 10.03], [3.1, 4.96, 11.83], [3.1, 3.07, 11.83], [1.55, 2.48, 12.72], [1.55, 0.58, 12.72], [1.55, 4.96, 14.51], [1.55, 3.07, 14.51], [0.0, 2.48, 15.41], [0.0, 0.58, 15.41], [3.1, 4.96, 17.2], [3.1, 3.07, 17.2], [1.55, 2.48, 18.09], [1.55, 0.58, 18.09], [1.53, 4.97, 19.89], [1.59, 3.07, 19.88], [0.05, 2.49, 20.77], [0.03, 0.59, 20.8], [3.01, 4.99, 22.6], [0.14, 3.09, 22.55], [1.72, 2.5, 23.46], [1.68, 0.61, 23.55], [3.1, 9.81, 6.7], [3.1, 8.06, 6.51], [1.55, 7.48, 7.27], [1.55, 5.58, 7.33], [1.55, 9.92, 9.18], [1.55, 8.04, 9.15], [3.1, 7.46, 10.03], [3.1, 5.56, 10.03], [3.1, 9.94, 11.83], [3.1, 8.04, 11.83], [1.55, 7.45, 12.72], [1.55, 5.55, 12.72], [1.55, 9.94, 14.51], [1.55, 8.04, 14.51], [0.0, 7.45, 15.41], [0.0, 5.55, 15.41], [3.1, 9.94, 17.2], [3.1, 8.04, 17.2], [1.55, 7.45, 18.09], [1.55, 5.55, 18.09], [1.57, 9.94, 19.89], [1.51, 8.04, 19.88], [3.05, 7.46, 20.77], [3.07, 5.56, 20.8], [0.09, 9.96, 22.6], [2.97, 8.06, 22.55], [1.39, 7.47, 23.46], [1.42, 5.59, 23.55], [2.34, 4.94, 38.29], [2.34, 1.5, 38.33], [0.78, 3.67, 37.11], [2.34, 2.24, 36.65], [2.34, 5.99, 35.96], [0.79, 4.74, 35.34], [2.34, 3.35, 34.94], [0.79, 2.19, 33.53], [0.79, 5.4, 33.53], [2.34, 3.33, 32.11], [0.79, 4.76, 31.67], [2.33, 6.0, 31.04], [2.33, 2.28, 30.42], [0.78, 3.7, 29.98], [2.34, 4.83, 28.54], [2.31, 1.64, 28.6], [0.75, 3.66, 27.12], [2.3, 2.26, 26.73], [2.38, 5.92, 26.28], [0.84, 4.86, 25.49], [2.18, 3.31, 25.02], [0.79, 9.91, 38.29], [0.79, 6.47, 38.33], [2.34, 8.65, 37.11], [0.79, 7.21, 36.65], [0.79, 1.02, 35.96], [2.34, 9.72, 35.34], [0.79, 8.32, 34.94], [2.34, 7.17, 33.53], [2.34, 0.42, 33.53], [0.78, 8.3, 32.11], [2.34, 9.73, 31.67], [0.78, 1.03, 31.04], [0.78, 7.25, 30.42], [2.33, 8.68, 29.98], [0.78, 9.8, 28.54], [0.8, 6.61, 28.6], [2.36, 8.64, 27.12], [0.82, 7.23, 26.73], [0.73, 0.95, 26.28], [2.27, 9.83, 25.49], [0.93, 8.28, 25.02]], "largest_force_eV_per_A": 0.024}, "run_times": ["structure search with the learned potential PET-MAD and D3 (98 atoms): 163 s on 16 vCPUs (AMD EPYC).", "r²SCAN+rVV10 potentials and edges of a bulk crystal in our DFT code (4 atoms): 4 s on 16 vCPUs (AMD EPYC).", "HSE06 band edges of a bulk crystal in our DFT code (4 atoms): 8 s on 16 vCPUs (Intel Xeon).", "r²SCAN+rVV10 relaxation of a slab in our DFT code, 3 runs (42 to 98 atoms): 132 to 1,592 s each on 16 vCPUs (Intel Xeon).", "r²SCAN+rVV10 single point of a slab in our DFT code, 3 runs (42 to 98 atoms): 91 to 654 s each on 16 vCPUs (AMD EPYC, Intel Xeon).", "r²SCAN+rVV10 relaxation of a slab in our DFT code, 2 runs (56 to 98 atoms): 39 to 334 s each on 16 vCPUs (Intel Xeon).", "r²SCAN+rVV10 single point of a slab in our DFT code, 2 runs (56 to 98 atoms): 52 to 222 s each on 16 vCPUs (Intel Xeon)."]}